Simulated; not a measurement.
{"series": "Cl at the Σ5 (310)[001] symmetric tilt boundary of fcc metals", "what_changes": "the host", "about": "These values are gathered from the members' own records, and the series may have further members that aren't given here. A pair of members is compared in the methods that have both. The methods disagree on it if two put it in opposite orders, each by more than any stated margin, and it's otherwise too close to tell if one is within that margin. Signs are counted likewise. A percentage is null where the mean size is within the margin. Agreement between methods doesn't show that they're right.", "quantities": [{"quantity": "segregation energy, in eV: the guest's lowest form at the boundary less its lowest in the bulk, so negative where it's bound", "methods_and_checks": ["r²SCAN relaxations, from a learned potential's search, with the other methods as single points on those structures, scaled to their own lattices. They're at 0 K, with one guest in a small periodic cell. In our tests on 14 cases in metals, twice the area moved the lowest segregation energy by 0.04 eV on average (6% of the mean size, and at most 0.20 eV), and the change in the work of separation by 0.05 eV on average (5% of the mean size, and at most 0.39 eV). Harder searches on other potentials found a form over 0.05 eV lower, in the bulk or at the boundary, in none of 40 random cases, and on the faces in 1 of 40. This sort missed its lab check, of segregation energies in metals. Differences between guests' enthalpies in one metal were off by 0.43 eV, or 139% of their measured size. The median of three of our higher-energy boundaries stood for a polycrystal. Ours is the lowest site's energy at 0 K, while a measurement is made hot, and averages over many sites."], "members": [{"member": "Cu", "r²SCAN": -1.25, "PBEsol": -1.1, "RPBE": -1.06}, {"member": "Rh", "r²SCAN": -1.62, "PBEsol": -1.55, "RPBE": -1.46}, {"member": "Ir", "r²SCAN": -2.32, "PBEsol": -2.13, "RPBE": -2.13}], "agreement": {"margin": 0.05, "all methods": {"on_each_member's_sign": {"agree": 3, "disagree": 0}, "on_each_pair's_order": {"agree": 3, "disagree": 0}}, "PBEsol against r²SCAN": {"on_each_member's_sign": {"agree": 3, "disagree": 0}, "on_each_pair's_order": {"agree": 3, "disagree": 0}, "mean_difference": 0.137, "mean_absolute_difference_as_percent_of_the_mean_size": 7.9, "mean_absolute_difference_in_changes_between_members_as_percent_of_their_mean_size": 11.2}, "RPBE against r²SCAN": {"on_each_member's_sign": {"agree": 3, "disagree": 0}, "on_each_pair's_order": {"agree": 3, "disagree": 0}, "mean_difference": 0.18, "mean_absolute_difference_as_percent_of_the_mean_size": 10.4, "mean_absolute_difference_in_changes_between_members_as_percent_of_their_mean_size": 2.8}}}, {"quantity": "change in the ideal work of separation, in eV for each guest, when the boundary is parted into two free faces, with the guest in its lowest form on or just under either face", "methods_and_checks": ["r²SCAN relaxations, from a learned potential's search, with the other methods as single points on those structures, scaled to their own lattices. They're at 0 K, with one guest in a small periodic cell. In our tests on 14 cases in metals, twice the area moved the lowest segregation energy by 0.04 eV on average (6% of the mean size, and at most 0.20 eV), and the change in the work of separation by 0.05 eV on average (5% of the mean size, and at most 0.39 eV). Harder searches on other potentials found a form over 0.05 eV lower, in the bulk or at the boundary, in none of 40 random cases, and on the faces in 1 of 40. This sort passed its lab check, of the sign of a guest's effect on cohesion in metals. Most of those measurements are loose, and the size of the change is unchecked."], "members": [{"member": "Cu", "r²SCAN": -2.99, "PBEsol": -2.9, "RPBE": -2.74}, {"member": "Rh", "r²SCAN": -3.84, "PBEsol": -3.81, "RPBE": -3.7}, {"member": "Ir", "r²SCAN": -4.83, "PBEsol": -4.71, "RPBE": -4.7}], "agreement": {"margin": 0.05, "all methods": {"on_each_member's_sign": {"agree": 3, "disagree": 0}, "on_each_pair's_order": {"agree": 3, "disagree": 0}}, "PBEsol against r²SCAN": {"on_each_member's_sign": {"agree": 3, "disagree": 0}, "on_each_pair's_order": {"agree": 3, "disagree": 0}, "mean_difference": 0.08, "mean_absolute_difference_as_percent_of_the_mean_size": 2.1, "mean_absolute_difference_in_changes_between_members_as_percent_of_their_mean_size": 4.9}, "RPBE against r²SCAN": {"on_each_member's_sign": {"agree": 3, "disagree": 0}, "on_each_pair's_order": {"agree": 3, "disagree": 0}, "mean_difference": 0.173, "mean_absolute_difference_as_percent_of_the_mean_size": 4.5, "mean_absolute_difference_in_changes_between_members_as_percent_of_their_mean_size": 6.5}}}]}